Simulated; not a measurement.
{"property": "nucleation of a metal on a surface: a small cluster, flat against heaped", "metal": "Mg", "atoms": 4, "substrate": "α-cristobalite SiO₂(101) with 4.9 F per nm²", "series": ["Mg clusters on α-cristobalite SiO₂(101) with 4.9 F per nm², by the number of atoms", "Clusters of 4 atoms on α-cristobalite SiO₂(101) with 4.9 F per nm², by the metal", "Clusters of 4 Mg atoms, by the substrate"], "slab": "The slab was cut from the bulk crystal, with two sheets of tetrahedra. Its lowest layers are held at the bulk's places, and their cut bonds are capped with H. Its top was annealed with the learned potential PET-MAD-S 1.6, and r²SCAN+rVV10 then chose among several forms. Its cell has 104 atoms.", "method": "Plane-wave PAW DFT, with a dipole correction, a 2×2 k-mesh and 0.03 eV of Gaussian smearing, from which the energies are extrapolated to none. r²SCAN+rVV10 (cutoff 570 eV) chose the structures. PBEsol (510 eV) and rev-vdW-DF2 (510 eV) relaxed those again wherever they give a value, with no wider search. All are on r²SCAN+rVV10's lattice. HSE06+D3(BJ) (510 eV) gives single points on r²SCAN+rVV10's structures. In the DFT code each final energy had a search for lower electronic states with collinear spins, which doesn't try every magnetic order. There is no spin–orbit, zero-point or thermal term, and no vibrations were calculated. The free atom is in each method's lowest state, which needn't be the real atom's.", "search": "The learned potentials PET-MAD-S v1.6.0 and PET-OMat-S v1.0.0 (with D3) and a third one relaxed 450 random, grown and altered starts, and any that split or came within 4.3 Å of its periodic image was dropped. r²SCAN+rVV10 at 450 eV on a 1×1 k-mesh shifted off Γ began to relax 20 of their low structures, and went on with 8, of which 4 had the full settings. A potential also chose some of the relaxations' steps, but every structure here ends on DFT's own forces (at most 0.06 eV/Å, or 0.08 in the other relaxed methods).", "definitions": "A cluster is heaped if an atom sits on top of others, or stands over 1.2 Å above one and clearly further from the slab, so an upright one counts. Any other is called flat, and can be tilted, puckered or even three-dimensional. Either may be a saddle. One under which a bond of the slab has parted counts apart, as reacted. Reactions, alloying and defects weren't searched for. But for their difference, the energies are of the lower of flat and heaped, and a positive binding is a gain.", "known_errors": "This method missed our own marks against measurements. In r²SCAN+rVV10, dimers' binding on metals had a median error of 47% (0.09 eV; always guessing the measured median gives 34%), too strong in 6 of 14, with the right sign in 10 of 11 changes over 0.1 eV. Lone atoms' binding, nearly all on metals, had a median error of 26% (0.53 eV; always guessing the measured median gives 15%), too strong in 21 of 26, with the right sign in 48 of 62 changes over 0.1 eV. Whether the flat cluster of six is the lower gave the observed wetting in 50 of 59 pairs, and wrongly said 'wets' in 9 and 'does not wet' in 0, while guessing that metals alone are wetted gets 50. No nitride, silica or passivated face was among these. A search of twice the effort from another seed, on 25 random pairs of this sort, ended over 0.1 eV lower for 8 of 129 structures and as much higher for 1 (by at most 1.2 eV, or 11% of that one's binding against free atoms). It found 6 forms that the first hadn't, and missed 3. With a denser mesh (and a metal one layer thicker) or a wider sheet, the binding per atom of 12 clusters of four against free atoms moved by at most 0.09 eV (2%). Heaped less flat moved by at most 0.11 eV (10% of its mean size), but for one case whose new search missed the lowest heap, by 2.0 eV.", "doubts": ["Some of these results are doubtful; see the notes after them."], "note": "Its flat form's atoms differ in height by 1.1 Å, so that form isn't a level layer.", "energies_eV": {"heaped less flat, for the whole cluster (positive if flat is lower)": {"r²SCAN+rVV10": -0.8, "PBEsol": -0.82, "rev-vdW-DF2": -0.5, "HSE06+D3(BJ)": -0.48}, "binding per atom, against lone adatoms": {"r²SCAN+rVV10": 0.38, "PBEsol": 0.43, "rev-vdW-DF2": 0.2, "HSE06+D3(BJ)": 0.22}, "binding of the last atom, against a lone adatom": {"r²SCAN+rVV10": 1.0, "PBEsol": 1.07, "rev-vdW-DF2": 0.59}, "energy per atom over the bulk metal": {"r²SCAN+rVV10": 1.3, "PBEsol": 1.24, "rev-vdW-DF2": 1.03}, "binding per atom, against free atoms": {"r²SCAN+rVV10": 0.51, "PBEsol": 0.48, "rev-vdW-DF2": 0.34, "HSE06+D3(BJ)": 0.48}, "binding against two clusters, of 2 and 2 atoms": {"r²SCAN+rVV10": 1.29, "PBEsol": 1.4, "rev-vdW-DF2": 0.73, "HSE06+D3(BJ)": 0.61}}, "agreement_on_the_sign": {"heaped less flat, for the whole cluster (positive if flat is lower)": "all 4 methods agree", "binding per atom, against lone adatoms": "all 4 methods agree"}, "changes_of_form": ["Of the flat structures that r²SCAN+rVV10 followed, 5 became heaped. So the one that is given may be barely stable, or a saddle."], "structures_in_r²SCAN+rVV10": {"surface_cell_ang": [[12.86, 0.0], [-2.05, 12.69]], "flat": {"shape": "planar", "raised_atoms": 0, "distances_between_neighbours_ang": [3.19, 3.2, 3.21, 3.3], "each_atom's_nearest_in_the_slab_ang": ["F 3.61", "F 3.48", "F 3.63", "F 3.62"], "heights_over_the_clean_slab's_highest_atom_but_H_ang": [1.73, 2.79, 2.46, 2.72], "largest_move_of_a_slab_atom_but_H_ang": 0.08, "bader_charge_e": 0.18, "atoms'_Hirshfeld_moments_muB": [0.0, 0.0, 0.0, 0.0], "moment_of_the_cell_muB": 0.0, "highest_filled_and_lowest_empty_level_on_the_mesh_from_the_vacuum_eV": [-3.85, -2.56], "binding_within_the_cluster_lifted_off_and_frozen_eV": 0.86, "binding_of_that_frozen_cluster_to_the_slab_eV": 0.38, "distance_to_its_periodic_image_ang": 6.6, "atoms_from_its_middle_ang": ["Mg -0.58 -2.69 -0.70", "Mg 2.15 -1.40 0.37", "Mg -0.46 0.44 0.04", "Mg -1.12 3.65 0.29"], "nearest_slab_atoms_ang": ["F 1.35 -0.61 -2.93", "F -2.43 2.51 -2.89", "F 1.21 3.07 -2.44", "O -2.69 -1.72 -3.83"]}, "heaped": {"shape": "three-dimensional", "raised_atoms": 1, "distances_between_neighbours_ang": [3.03, 3.03, 3.04, 3.05, 3.05, 3.05], "each_atom's_nearest_in_the_slab_ang": ["F 5.95", "F 3.37", "F 3.88", "F 3.46"], "heights_over_the_clean_slab's_highest_atom_but_H_ang": [4.78, 2.21, 2.34, 2.4], "largest_move_of_a_slab_atom_but_H_ang": 0.1, "bader_charge_e": 0.15, "atoms'_Hirshfeld_moments_muB": [0.0, 0.0, 0.0, 0.0], "moment_of_the_cell_muB": 0.0, "highest_filled_and_lowest_empty_level_on_the_mesh_from_the_vacuum_eV": [-4.52, -2.59], "binding_within_the_cluster_lifted_off_and_frozen_eV": 1.77, "binding_of_that_frozen_cluster_to_the_slab_eV": 0.28, "distance_to_its_periodic_image_ang": 9.8, "atoms_from_its_middle_ang": ["Mg -0.07 -0.11 1.85", "Mg -1.37 -1.03 -0.72", "Mg 1.65 -0.64 -0.59", "Mg -0.20 1.78 -0.53"], "nearest_slab_atoms_ang": ["F -3.89 -0.66 -2.94", "F 1.68 2.00 -3.43", "F -0.15 -3.86 -2.94"]}}, "states_in_HSE06+D3(BJ)": {"flat": {"moment_of_the_cell_muB": 0.0, "highest_filled_and_lowest_empty_level_on_the_mesh_from_the_vacuum_eV": [-3.99, -2.35]}, "heaped": {"moment_of_the_cell_muB": 0.0, "highest_filled_and_lowest_empty_level_on_the_mesh_from_the_vacuum_eV": [-4.68, -2.39]}, "clean slab": {"band_edges_from_the_vacuum_on_a_2x2_mesh_through_Gamma_eV": [-10.29, -2.06]}, "D3's_part_of_heaped_less_flat_which_can_jump_with_coordination_eV": 0.23}, "lone_adatom": {"binding_against_the_free_atom_eV": {"r²SCAN+rVV10": 0.13, "PBEsol": 0.05, "rev-vdW-DF2": 0.13, "HSE06+D3(BJ)": 0.26}, "in_r²SCAN+rVV10": {"each_atom's_nearest_in_the_slab_ang": ["F 3.79"], "heights_over_the_clean_slab's_highest_atom_but_H_ang": [1.8], "largest_move_of_a_slab_atom_but_H_ang": 0.03, "bader_charge_e": 0.08, "atoms'_Hirshfeld_moments_muB": [0.0], "moment_of_the_cell_muB": 0.0, "highest_filled_and_lowest_empty_level_on_the_mesh_from_the_vacuum_eV": [-4.94, -2.24]}}, "free_atom's_unpaired_electrons": {"r²SCAN+rVV10": 0.0, "PBEsol": 0.0, "rev-vdW-DF2": 0.0, "HSE06+D3(BJ)": 0.0}, "bulk_metal_cohesive_energy_eV": {"r²SCAN+rVV10": 1.82, "PBEsol": 1.72, "rev-vdW-DF2": 1.37}, "clean_slab_in_r²SCAN+rVV10": {"band_edges_from_the_vacuum_on_a_2x2_mesh_through_Gamma_eV": [-9.39, -2.32]}, "other_runs": "Those of the lone adatom, the clean slab and the other references are in this pair's record of two atoms, and each smaller cluster's in its own.", "notes_on_the_results": {"doubts": ["The program questioned the state or energy of the flat cluster in HSE06+D3(BJ) (dispersion_reference_change)."]}, "run_times": ["relaxations with a learned potential, and not DFT, 5 runs (108 atoms): 2 to 30 s each on one shared H100.", "search for a cluster's structures on the learned potential PET-MAD-S v1.6.0 (108 atoms): 534 s on 8 vCPUs (Intel Xeon).", "search for a cluster's structures on the learned potential PET-OMat-S v1.0.0 (108 atoms): 467 s on 8 vCPUs (Intel Xeon).", "r²SCAN+rVV10 points of a first look at a cluster, in the DFT code, 6 runs (108 atoms): 112 to 373 s each on 8 vCPUs (AMD EPYC, Intel Xeon).", "r²SCAN+rVV10 points of a first look at a cluster (first steps chosen on PET-MAD-S v1.6.0, corrected to them), in the DFT code, 6 runs (108 atoms): 123 to 686 s each on 8 vCPUs (AMD EPYC, Intel Xeon).", "r²SCAN+rVV10 points of a first look at a cluster (first steps chosen on PET-OMat-S v1.0.0, corrected to them), in the DFT code, 8 runs (108 atoms): 139 to 420 s each on 8 vCPUs (AMD EPYC, Intel Xeon).", "r²SCAN+rVV10 points that relax a cluster, in the DFT code, 6 runs (108 atoms): 66 to 315 s each on 8 vCPUs (AMD EPYC, Intel Xeon).", "r²SCAN+rVV10 points that relax a cluster (first steps chosen on PET-OMat-S v1.0.0, corrected to them), in the DFT code (108 atoms): 851 s on 8 vCPUs (AMD EPYC).", "r²SCAN+rVV10 points that relax a cluster (first steps chosen on PET-MAD-S v1.6.0, corrected to them), in the DFT code (108 atoms): 171 s on 8 vCPUs (AMD EPYC).", "r²SCAN+rVV10 points that relax a cluster, with the search for lower states, in the DFT code, 5 runs (108 atoms): 207 to 1,290 s each on 16 vCPUs (AMD EPYC, Intel Xeon).", "PBEsol points that relax a cluster, with the search for lower states, in the DFT code, 2 runs (108 atoms): 76 to 89 s each on 16 vCPUs (AMD EPYC).", "rev-vdW-DF2 points that relax a cluster, with the search for lower states, in the DFT code, 2 runs (108 atoms): 137 to 258 s each on 16 vCPUs (AMD EPYC, Intel Xeon).", "HSE06+D3(BJ) single point of a cluster on its slab, with the search for lower states, in the DFT code, 2 runs (108 atoms): 726 to 1,296 s each on 32 vCPUs (AMD EPYC, AMD EPYC 9755).", "r²SCAN+rVV10 single points of a cluster lifted off its slab, with the search for lower states, in the DFT code, 2 runs (4 atoms): 86 to 143 s each on 8 vCPUs (AMD EPYC 9755)."]}